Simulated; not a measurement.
{"formula": "As2Te2O9", "space_group": "Cc", "property": "Bader charges", "method": {"name": "r²SCAN, with Bader's analysis of the density", "program": "our DFT code", "known_error": "In our tests on over 100 crystals, our DFT code's and VASP's mean charges of an element differed by 0.01 e in the median, and by about 0.3 e at most, in perchlorates, where our DFT code's match a calculation with all the electrons."}, "notes": ["Sites are numbered by element in the order of the structure's list, and are given only where an element's atoms differ by 0.05 e or more.", "A Bader charge is not an oxidation state: in a salt it's usually smaller, and in an alloy it also counts how the atoms share the space.", "Our own script averages the atoms' charges, and gives any maximum of the density on a bond between two like atoms of a non-metal or metalloid to those atoms.", "The values leave out spin–orbit coupling.", "The remaining notes are on the crystal's structure and ground state.", "The gap in r²SCAN is typically 20 to 30% too narrow, by our tests."], "structure": {"cell": {"a": 5.562, "b": 14.016, "c": 9.927, "beta": 104.42}, "sites": [["As", "4a", 0, 0.0935, 0], ["As", "4a", 0.0626, 0.1878, 0.586], ["Te", "4a", 0.0276, 0.4645, 0.0559], ["Te", "4a", 0.2635, 0.2079, 0.2923], ["O", "4a", 0.0128, 0.1951, 0.4107], ["O", "4a", 0.0156, 0.2067, 0.9474], ["O", "4a", 0.0345, 0.294, 0.6602], ["O", "4a", 0.0881, 0.0924, 0.1769], ["O", "4a", 0.1932, 0.02, 0.9412], ["O", "4a", 0.2073, 0.4481, 0.4397], ["O", "4a", 0.3555, 0.1456, 0.6459], ["O", "4a", 0.3607, 0.3893, 0.1312], ["O", "4a", 0.483, 0.1121, 0.391]], "relaxed_in": "r²SCAN", "starting_structure": "a guess, made by putting other elements into another crystal's structure, and relaxing or resizing it with learned potentials"}, "values": {"mean_charges_e": {"As": 2.84, "Te": 2.56, "O": -1.2}, "charges_of_unlike_sites_e": {"O1": -1.2, "O2": -1.21, "O3": -1.18, "O4": -1.19, "O5": -1.19, "O6": -1.19, "O7": -1.21, "O8": -1.23, "O9": -1.19}, "mean_basin_volumes_Å3": {"As": 7.7, "Te": 16.0, "O": 15.5}}, "ground_state": {"method": "r²SCAN", "program": "our DFT code", "energy_above_hull_meV_per_atom": 9, "magnetic_order": "none"}, "run_times": {"this_property": ["Our DFT code, r²SCAN single point with Bader charges (26 atoms, 120 k-points): 32 s on 16 vCPUs (AMD EPYC)."]}}